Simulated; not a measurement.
{"material": "P-1 HfZrO₄(001) [baddeleyite (001)] on P4₂/nmc HfO₂(001)", "family": "junctions of semiconductors and insulators", "design": {"substrate": "HfO2 P4_2/nmc", "film": "HfZrO4", "fit": 1}, "method": "One abrupt interface between two stoichiometric slabs in vacuum, at 0 K, with the film strained to the substrate. Indices are on the axes of each space group's standard setting. Each crystal was relaxed beforehand in r²SCAN+rVV10 in VASP. The learned potential PET-MAD ranked its faces and endings, and with D3 chose the arrangement, and but for magnetic metals and some other magnets set the film's thinning and inner displacements and each slab's far face, which DFT holds as they are. r²SCAN+rVV10 in our DFT code (PAW, 480 eV, dipole correction) relaxed up to 6 Å on each side of the interface, and the same atoms of each slab alone, for up to three pairs of endings. The values are those of the pair with the highest work of separation less the cost of its two cuts, which is the potential's less what the bare slabs gain in DFT. Band edges are those of the unstrained bulk crystals in HSE06, plus any spin–orbit shift from r²SCAN in VASP, lined up by the atoms' potentials in each slab's middle, and followed to the interface along any field there.", "check_against_measurements": {"summary": "The valence offsets were compared with published measurements on 103 pairs, whatever face was measured, and the conduction offsets on 40, many of them derived from measured gaps. They were 0.91 and 0.93 eV off (root mean square). Half of the valence offsets were within 0.38 eV, but 19 missed by over 1 eV, and the worst by 3.9 eV. Sorted afterwards, those with a face that is said to be made neutral by a partly filled plane, or with a warning of a field, did no better than predicting no change, and those with a gap of over 6 eV were about 1.2 eV off. The work and the dipole are unchecked. About a fifth of the library was added after this comparison: most of its magnets, ordered alloys and semimetals, every crystal of over 24 atoms, and those with Pr, Nd or a noble gas.", "properties": {"valence offset": {"bar": "missed, with a mean error in a change of 0.92 eV, against a bar of 0.35 and 1.76 for predicting no change", "least_change_taken_as_resolved": "0.95 eV"}, "conduction offset": {"bar": "missed, with a mean error in a change of 0.70 eV, against a bar of 0.35 and 1.42 for predicting no change", "least_change_taken_as_resolved": "0.95 eV"}}}, "warnings": ["HfZrO₄ is a small ordered cell, which stands for a crystal whose mixed atoms are usually disordered. Its gap and band edges may differ from a random one's by a few tenths of an eV.", "Nothing tests how far the two crystals would react in time, or whether this interface could be grown. Other faces, endings or oxygen contents can give very different values."], "caution": "Some of these results are doubtful; see the notes after them.", "substrate": {"formula": "HfO2", "space_group": "P4_2/nmc", "lattice_lengths_A": [3.564, 3.564, 5.152], "face": "(001)", "cells_in_the_ending": 1, "outer_planes_before_relaxing": "O, Hf at 1.0 Å, O at 2.1 Å, O at 2.6 Å", "on_the_relaxed_bare_face": "each element's outermost atom lies at a depth of 0.0 Å for O and 0.9 Å for Hf", "hse06_gap_eV": 6.3, "r2scan_rvv10_gap_without_spin_orbit_coupling_eV": 5.16, "spin_orbit_coupling_included": true, "bare_ionisation_energy_eV": 9.08, "bare_electron_affinity_eV": 2.77}, "film": {"formula": "HfZrO4", "space_group": "P-1", "lattice_lengths_A": [5.118, 5.194, 5.295], "face": "(001)", "cells_in_the_ending": 1, "outer_planes_before_relaxing": "O, HfO at 0.8 Å, ZrO at 1.5 Å, O₂ at 2.5 Å (the cut goes through a plane of O₂, and leaves it partly filled, with O)", "on_the_relaxed_bare_face": "each element's outermost atom lies at a depth of 0.0 Å for O, 0.9 Å for Hf and 1.2 Å for Zr", "note": "The lattice lengths are the unstrained crystal's, and the bare levels the strained film's.", "hse06_gap_eV": 5.37, "r2scan_rvv10_gap_without_spin_orbit_coupling_eV": 4.29, "spin_orbit_coupling_included": true, "bare_ionisation_energy_eV": 8.43, "bare_electron_affinity_eV": 3.07}, "fit": "1 cell of HfZrO₄(001) on 2 of HfO₂(001), with [010] along [110], in 25.4 Å² and 90 atoms; the film is strained by −1.5% and −3.0% in the plane and +2.0% along its normal", "values": {"valence_offset_eV": 0.33, "conduction_offset_eV": -0.61, "work_of_separation_J_per_m2": 3.53, "shortest_distance_across_A": 2.14, "interface_dipole_eV": -0.32, "alignment": "straddling (type I), with the lower conduction edge in HfZrO₄ and the higher valence edge in HfZrO₄"}, "standard_errors": {"work_of_separation_J_per_m2": 0.02, "valence_offset_eV": 0.02, "conduction_offset_eV": 0.02, "interface_dipole_eV": 0.03}, "definitions": {"valence_offset_eV": "The film's valence edge less the substrate's.", "conduction_offset_eV": "The film's conduction edge less the substrate's.", "work_of_separation_J_per_m2": "The energy to part the interface into two relaxed slabs, with the film still strained.", "shortest_distance_across_A": "The shortest distance between an atom of the substrate and one of the film.", "interface_dipole_eV": "How far joining raises the film's levels against the substrate's, from where a common vacuum level puts them.", "standard_errors": "Rough allowances for tied endings, a field in a slab, charge in r²SCAN's bands or a semimetal's gap on the k-mesh. They aren't statistical, and leave out the method's own error."}, "search": ["the learned potential PET-MAD, with D3's dispersion, relaxed 32 placings of 2 pairs of endings, and has a work of separation of 3.44 J/m² for this one", "HfO₂ ends, before relaxing and in one cell of its face, in O, Hf at 1.0 Å, O at 2.1 Å, O at 2.6 Å", "HfZrO₄ ends, before relaxing and in one cell of its face, in O, HfO at 0.8 Å, ZrO at 1.5 Å, O₂ at 2.5 Å (the cut goes through a plane of O₂, and leaves it partly filled, with O)", "HfZrO₄'s indices are on its ordered cell's axes, and its (001) is the (001) face of its parent baddeleyite"], "other_endings": ["in the same DFT with HfZrO₄ ending in O, ZrO at 0.8 Å, HfO at 1.6 Å, O₂ at 2.5 Å (the cut goes through a plane of O₂, and leaves it partly filled, with O), which ranks 0.00 J/m² behind: valence offset +0.37 eV, conduction offset −0.56 eV, dipole −0.37 eV and work of separation 3.49 J/m², with a bare ionisation energy of 8.34 eV for HfZrO₄ and O–Hf nearest across (its joined cell's furthest atom, of O, moved 0.95 Å)", "another pair of endings ties with the first, in this ranking or in the potential's alone, so its values could have come first"], "bonding": "shortest distance across 2.14 Å (Hf–O, the film's atom first); contacts within 1.17 times their covalent radii and 0.7 Å of both atoms' shortest: Hf–O 7.9 per nm² at 2.14–2.24 Å, O–Hf 11.8 per nm² at 2.14–2.27 Å, Zr–O 3.9 per nm² at 2.32 Å", "structure": {"cell_A": [[3.564, 3.564, 0.0], [-3.564, 3.564, 0.0], [0.0, 0.0, 53.76]], "symbols": "O Hf O O Hf O O Hf O O Hf O O Hf O O Hf O O Hf O O Hf O O Hf O O Hf O O Hf O O Hf O O Hf O O Hf O O O Hf Zr O O O O Zr Hf O O O O Hf Zr O O O O Zr Hf O O O O Hf Zr O O O O Zr Hf O O O O Hf Zr O O O O Zr Hf O O", "substrate_atoms": 42, "positions_from_the_learned_potential_A": [[-1.81, 3.57, 7.34], [1.76, 1.79, 8.28], [-0.02, 1.79, 9.21], [-1.8, 3.57, 9.95], [3.54, 3.56, 10.92], [-0.0, 1.78, 11.92], [-1.78, 3.56, 12.51], [1.78, 1.78, 13.53], [0.0, 1.78, 14.57], [-1.78, 3.56, 15.07], [0.0, 0.0, 16.1], [0.0, 1.78, 17.14], [-1.78, 3.56, 17.64], [1.78, 1.78, 18.68], [-0.01, 2.07, 19.58], [-1.9, 3.65, 20.23], [0.04, 6.91, 21.46], [-0.04, 1.72, 22.1], [-1.64, 3.57, 22.83], [-1.17, 5.1, 24.16], [0.43, 1.72, 24.69], [1.76, 3.57, 7.34], [1.76, 5.35, 8.28], [-0.02, 5.36, 9.21], [1.76, 3.57, 9.95], [-0.02, 3.56, 10.92], [-0.0, 5.35, 11.92], [1.78, 3.56, 12.51], [-1.78, 1.78, 13.53], [-0.0, 5.35, 14.57], [1.78, 3.56, 15.07], [0.0, 3.56, 16.1], [-0.0, 5.35, 17.14], [1.78, 3.56, 17.64], [-1.78, 1.78, 18.68], [0.02, 5.28, 19.78], [1.9, 3.57, 20.36], [-0.07, 3.5, 21.15], [0.4, 5.09, 22.45], [2.35, 3.32, 23.2], [-1.35, 1.74, 23.78], [0.68, 4.75, 25.13], [-0.7, 6.42, 46.42], [-0.8, 3.02, 46.17], [1.11, 2.84, 45.49], [-2.59, 2.93, 45.27], [1.14, 4.59, 44.67], [0.65, 1.24, 44.33], [2.68, 2.71, 43.8], [-1.43, 2.97, 43.34], [2.44, 4.56, 42.88], [-1.32, 4.76, 42.48], [0.62, 4.45, 42.04], [0.38, 1.55, 41.52], [2.54, 3.02, 41.18], [-1.27, 3.76, 40.54], [0.68, 3.31, 40.22], [-3.13, 3.56, 39.78], [0.88, 5.16, 39.47], [0.09, 1.89, 38.79], [2.2, 3.22, 38.54], [-2.15, 3.51, 37.86], [1.86, 5.11, 37.55], [1.61, 1.8, 37.11], [0.0, 4.91, 36.79], [-0.25, 2.12, 36.12], [1.94, 3.57, 35.88], [-1.88, 4.35, 35.21], [0.07, 3.9, 34.89], [-0.17, 0.59, 34.45], [0.27, 5.75, 34.13], [-0.52, 2.48, 33.45], [1.59, 3.81, 33.21], [-2.76, 4.11, 32.53], [1.25, 5.7, 32.22], [1.01, 2.39, 31.78], [-0.61, 5.5, 31.46], [-0.86, 2.7, 30.79], [1.31, 4.16, 30.52], [1.06, 1.29, 29.94], [-0.55, 4.49, 29.54], [-0.77, 1.18, 29.11], [-0.45, 6.32, 28.71], [-1.09, 3.04, 28.13], [0.99, 4.44, 27.83], [0.38, 1.15, 27.31], [0.64, 6.31, 26.85], [0.42, 2.96, 26.44], [2.39, 2.71, 25.96], [-1.42, 3.27, 25.46]], "relaxed_positions_A": [[-1.81, 3.57, 7.34], [1.76, 1.79, 8.28], [-0.02, 1.79, 9.21], [-1.8, 3.57, 9.95], [3.54, 3.56, 10.92], [-0.0, 1.78, 11.92], [-1.78, 3.56, 12.51], [1.78, 1.78, 13.53], [0.0, 1.78, 14.57], [-1.78, 3.56, 15.07], [0.0, 0.0, 16.1], [0.0, 1.78, 17.14], [-1.78, 3.56, 17.64], [1.78, 1.78, 18.68], [-0.01, 2.07, 19.58], [-1.9, 3.65, 20.22], [0.05, 6.92, 21.46], [-0.04, 1.73, 22.1], [-1.63, 3.57, 22.83], [-1.17, 5.1, 24.16], [0.44, 1.72, 24.69], [1.76, 3.57, 7.34], [1.76, 5.35, 8.28], [-0.02, 5.36, 9.21], [1.76, 3.57, 9.95], [-0.02, 3.56, 10.92], [-0.0, 5.35, 11.92], [1.78, 3.56, 12.51], [-1.78, 1.78, 13.53], [0.0, 5.35, 14.57], [1.78, 3.56, 15.07], [0.0, 3.56, 16.1], [0.0, 5.35, 17.14], [1.78, 3.56, 17.64], [-1.78, 1.78, 18.68], [0.01, 5.28, 19.78], [1.9, 3.57, 20.36], [-0.07, 3.5, 21.15], [0.4, 5.09, 22.45], [2.35, 3.32, 23.2], [-1.35, 1.74, 23.78], [0.69, 4.76, 25.12], [-0.7, 6.42, 46.42], [-0.8, 3.03, 46.16], [1.11, 2.84, 45.49], [-2.59, 2.93, 45.27], [1.14, 4.59, 44.67], [0.65, 1.24, 44.32], [2.67, 2.72, 43.79], [-1.44, 2.97, 43.34], [2.44, 4.56, 42.87], [-1.32, 4.77, 42.47], [0.62, 4.45, 42.04], [0.38, 1.56, 41.51], [2.53, 3.02, 41.18], [-1.27, 3.76, 40.53], [0.68, 3.31, 40.21], [-3.13, 3.57, 39.77], [0.88, 5.16, 39.46], [0.09, 1.89, 38.78], [2.19, 3.22, 38.54], [-2.15, 3.51, 37.86], [1.85, 5.11, 37.54], [1.61, 1.8, 37.1], [-0.0, 4.91, 36.78], [-0.26, 2.13, 36.11], [1.94, 3.58, 35.87], [-1.88, 4.36, 35.2], [0.07, 3.9, 34.88], [-0.17, 0.59, 34.44], [0.27, 5.76, 34.13], [-0.52, 2.48, 33.45], [1.59, 3.81, 33.21], [-2.76, 4.11, 32.53], [1.24, 5.7, 32.21], [1.0, 2.39, 31.77], [-0.61, 5.5, 31.45], [-0.86, 2.7, 30.78], [1.31, 4.16, 30.52], [1.06, 1.3, 29.93], [-0.55, 4.5, 29.54], [-0.77, 1.18, 29.11], [-0.45, 6.32, 28.71], [-1.09, 3.05, 28.12], [0.99, 4.44, 27.82], [0.38, 1.16, 27.3], [0.64, 6.31, 26.85], [0.42, 2.96, 26.43], [2.4, 2.71, 25.96], [-1.42, 3.27, 25.46]], "largest_force_eV_per_A": 0.049}, "notes_on_the_results": {"warnings": ["In the slab of HfZrO₄, the elements' potentials have shifted from the bulk's by amounts that differ by 0.27 eV, and their mean places its edges.", "HfZrO₄'s bare levels, and so the dipole, are those of its partly filled plane, and may be far from a real surface's. So may the line-up, where the crystals hardly bond."]}, "run_times": ["structure search with the learned potential PET-MAD and D3 (90 atoms): 275 s on 16 vCPUs (AMD EPYC).", "r²SCAN+rVV10 potentials and edges of a bulk crystal in our DFT code, 2 runs (6 to 12 atoms): 4 to 6 s each on 16 vCPUs (AMD EPYC).", "HSE06 band edges of a bulk crystal in our DFT code, 2 runs (6 to 12 atoms): 7 to 9 s each on 16 vCPUs (AMD EPYC).", "r²SCAN+rVV10 relaxation of a slab in our DFT code, 5 runs (42 to 90 atoms): 46 to 190 s each on 16 vCPUs (AMD EPYC).", "r²SCAN+rVV10 single point of a slab in our DFT code, 5 runs (42 to 90 atoms): 24 to 109 s each on 16 vCPUs (AMD EPYC, Intel Xeon)."]}